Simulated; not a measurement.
{"reaction": "WHCl4 + H2 → WH2Cl3 + HCl", "what": "Hydrogenolysis in the gas: one H of H2 takes the place of Cl on W, and that leaves with the other.", "about": "One reaction of two uncharged molecules in the gas. The first is a precursor for atomic layer or chemical vapour deposition, a fragment of one or the product of its earlier exchanges, and the other a co-reactant, etchant, by-product or radical that it may meet. Such reactions run where doses overlap, and are only analogues of those on a surface. The reaction was listed by rule, so the same pair may react faster in another way, and its molecules may never have been made. Each is taken as a monomer, though some, such as BH3 and many of Al's, dimerise. Formulas show which atoms are joined, and no multiple bonds.", "method": {"program": "PySCF 2.15.1, in Gaussian basis sets with density fitting. Elements beyond Kr have scalar-relativistic core potentials, and lighter ones no relativity.", "search": "The learned potential OrbMol-v2 searched each molecule's shapes, conformers and spins. It sought the path from random guesses with the bonds half made, and by drawing the free molecules together, and followed each saddle down on both sides. Isomers of one complex are taken to interconvert freely.", "structures": "The lowest few forms of each molecule and the lowest path's saddles were relaxed in ωB97X-D3(BJ), in def2-TZVP with def2-SVP on C and H. So were that path's intermediates, and the reactants' complex and the deepest one where the potential binds them by over 34 kJ/mol, in one whole spin. That functional also gave the harmonic vibrations (by finite differences), the dipoles, the Mayer bond orders and the Hirshfeld charges, whose free atoms are spherical, spin-restricted Hartree–Fock ones. A structure that is marked as repeated is ωB97X-V's instead, as are its vibrations.", "energies": "Single points on those structures in def2-TZVPD, with no counterpoise correction. ωB97M-V is the main method, and each molecule has the spin that is lowest in it. Open shells are unrestricted, and so is a singlet saddle, pair's complex or molecule with a partly filled d shell, where ωB97X-D3(BJ) finds that lower. Those states were tested for stability only in that functional, from which the others start. The d⁰ molecules of Cr, Ru and Os were tested too, unless a doubt says otherwise, but are taken as open shells only where all four functionals prefer that by 8 kJ/mol or more, since exact exchange favours it. Other singlet molecules are restricted and untested. r²SCAN has no exact exchange, and usually puts barriers too low. Spin–orbit coupling is left out, but for the levels of free O, OH and halogen atoms, which are from separate first-order PBE0 runs in our DFT code.", "CCSD(T)": "On restricted Hartree–Fock orbitals with a frozen core, in def2-TZVPP, plus MP2's change on going to def2-QZVPP. It isn't extrapolated to a complete basis. Transition metals' outer s and p shells, and the d shells of Ga to Br and In to I, are correlated in these valence bases with no counterpoise correction, which overbinds their saddles and complexes (by up to 26 kJ/mol, or 39%, in a few tests in MP2).", "thermal_terms": "Ideal gases at 1 bar, of rigid rotors with unscaled harmonic vibrations, each in one conformer. The entropy of modes under about 100 cm⁻¹ is damped by Grimme's formula. All the methods share these terms.", "rates": "Transition-state theory from the free reactants over each saddle, with Eckart's tunnelling. That is in series with their meeting, as hard spheres 5 Å across, and with the products' parting, by detailed balance with such a meeting (or for a single product, with its falling apart at kT/h). They're forward rates, in the limit of high pressure, with any complex in a steady state. An error of 10 kJ/mol changes one eightfold at 300 °C. The shared entropies' error can be tenfold too, and isn't in the spread."}, "known_errors": ["Against measurements on small molecules, ωB97M-V missed three of our five marks. Its reaction enthalpies are off by 7 kJ/mol on average (8%) in 27 cases with no transition metal, which passed, and by 20 (24%) in 14 with one, which missed. Its 16 rates of abstraction are off threefold on average, which passed. Its 12 other rates are off twentyfold, and their changes between like cases by 106%, which missed. The worst are its only two of transition metals: Ti(NMe2)4 with NH3 is ten million times too slow, for no known reason, and Fe(CO)4 with H2, which changes spin, 20,000 times too fast. Its 20 activation energies are off by 7 kJ/mol (42%), which missed. In that order CCSD(T), which lacks that Ti case, is off by 6%, 16%, elevenfold, eightfold and 21%. Four more cases have no calculated rate. Nearly all the rates are of silanes and germanes, and none is of Mo, W, Ru, Rh or Ir, nor of an exchange between centres, a silylation, an addition to an oxo or a transfer of O.", "In 47 random cases with a rate, most of them small, a separate search from other random starts gave one over ten times higher in 1 (2%), by 300,000 times, and over ten times lower in 2.", "DFT refines only the potential's lowest saddle for a stage, unless that fails. "], "molecules": {"WHCl4": {"spin": "doublet", "reacting_bonds": ["W–Cl 2.25 Å, order 1.18"], "charges_e": ["W +0.49"], "dipole_D": 1.07, "symmetry_number": 1}, "H2": {"spin": "singlet", "reacting_bonds": ["H–H 0.76 Å, order 1.00"], "dipole_D": 0.0, "symmetry_number": 2}, "WH2Cl3": {"spin": "doublet", "reacting_bonds": ["W–H 1.67 Å, order 0.92"], "charges_e": ["W +0.44"], "dipole_D": 0.57, "symmetry_number": 1}, "HCl": {"spin": "singlet", "reacting_bonds": ["H–Cl 1.28 Å, order 0.99"], "dipole_D": 1.26, "symmetry_number": 1}}, "reaction_enthalpy_at_298_K_kJ_mol": {"ωB97M-V": 59.1, "PW6B95-D3(BJ)": 72.2, "PBE0-D3(BJ)": 64.9, "r²SCAN-D4": 78.1, "CCSD(T)": 59.6, "range": "19.0 kJ/mol, 28% of their mean size", "signs": "agree"}, "of_which_zero_point_kJ_mol": 5.0, "reaction_entropy_at_298_K_J_mol_K": 37.3, "ωB97M-V_reaction_free_energy_at_1_bar_kJ_mol": {"100 °C": 45.2, "200 °C": 41.7, "300 °C": 38.5, "400 °C": 35.3}, "paths": [{"whole_spin": "doublet", "tries": 216, "path": "The lowest found. A lower one may exist.", "stages": [{"repeated": "So it was repeated in ωB97X-V, which gave any structure and vibrations here. ", "saddle_between": "the reactants' complex and the products' complex, by descents in DFT", "imaginary_mode_cm-1": "787i", "enthalpy_over_the_free_reactants_at_298_K_kJ_mol": {"ωB97M-V": 88.2, "PW6B95-D3(BJ)": 91.2, "PBE0-D3(BJ)": 78.1, "r²SCAN-D4": 79.2, "CCSD(T)": 85.6, "range": "13.1 kJ/mol, 16% of their mean size", "signs": "agree"}, "of_which_zero_point_kJ_mol": 8.6, "entropy_at_298_K_J_mol_K": -120.4, "parting": ["W–Cl 2.57 Å, order 0.58", "H–H 1.06 Å, order 0.30"], "forming": ["W–H 1.79 Å, order 0.59", "H–Cl 1.55 Å, order 0.46"], "other_bonds_between_the_two": ["W–H 1.99 Å, order 0.21"], "charge_on_the_first_reactants_atoms_e": -0.08, "spin_on_them": 0.99, "structure_Å": "W 0.00 0.00 0.00; Cl -1.68 0.98 -1.12; Cl 1.69 -1.06 1.62; Cl 1.50 1.73 -0.12; Cl 0.03 -1.95 -1.12; H -1.03 -0.76 1.09; H -0.15 0.71 1.63; H 0.66 0.06 1.87"}]}], "rates": {"°C": [100, 200, 300, 400], "log10_rate_constant_cm3_per_molecule_and_s": {"ωB97M-V": [-24.9, -22.1, -20.4, -19.1], "PW6B95-D3(BJ)": [-25.3, -22.5, -20.6, -19.3], "PBE0-D3(BJ)": [-23.4, -21.0, -19.4, -18.3], "r²SCAN-D4": [-23.6, -21.2, -19.5, -18.4], "CCSD(T)": [-24.5, -21.9, -20.1, -18.9], "range": [1.9, 1.5, 1.2, 1.0]}, "ωB97M-V_log10_chance_per_collision": [-16.1, -13.4, -11.6, -10.4], "ωB97M-V_limited_at_300_°C_by": "a saddle", "ωB97M-V_tunnelling_factor_at_the_highest_saddle": [1.5, 1.3, 1.2, 1.1]}, "doubts": ["An open 5d shell has strong spin–orbit coupling, which is left out, and can move these energies by tens of kJ/mol.", "Some of these results are doubtful; see the notes after them."], "notes_on_the_results": {"doubts": ["WH2Cl3 has an imaginary mode, of 80i cm⁻¹, which is counted as real. A lower structure may lie near."]}, "run_times": ["search over shapes, conformers and spins, with the learned potential OrbMol-v2, 4 runs (2 to 6 atoms): 10 to 18 s each on 4 vCPUs (AMD EPYC, Intel Xeon).", "ωB97X-D3(BJ) relaxations and vibrations, and single points in four functionals, in PySCF, 3 runs (6 atoms): 802 to 1,281 s each on 16 vCPUs (AMD EPYC).", "ωB97X-D3(BJ) relaxations and vibrations, and single points in four functionals, in PySCF, 2 runs (2 atoms): 8 s each on 4 vCPUs (AMD EPYC).", "search for a reaction's path, with the learned potential OrbMol-v2, 2 runs (8 atoms): 151 to 214 s each on 16 vCPUs (AMD EPYC, Intel Xeon).", "ωB97X-D3(BJ) saddle search and vibrations, and single points in four functionals, in PySCF (8 atoms): 3,309 s on 8 vCPUs (AMD EPYC).", "ωB97X-V saddle search and vibrations, and single points in four functionals, in PySCF (8 atoms): 2,279 s on 32 vCPUs (AMD EPYC).", "CCSD(T) in a triple-zeta basis, and MP2 in that and a quadruple-zeta one, in PySCF, 2 runs (6 to 8 atoms): 2,013 to 4,044 s each on 16 vCPUs (AMD EPYC).", "CCSD(T) in a triple-zeta basis, and MP2 in that and a quadruple-zeta one, in PySCF, 2 runs (2 atoms): 4 s each on 4 vCPUs (AMD EPYC).", "search for forms with the ligands in other places, with the learned potential OrbMol-v2 (6 atoms): 30 s on 4 vCPUs (Intel Xeon).", "CCSD(T) in a triple-zeta basis, and MP2 in that and a quadruple-zeta one, in PySCF (6 atoms): 2,038 s on 8 vCPUs (AMD EPYC)."]}